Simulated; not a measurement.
{"series": "Adsorption of chlorinating gases on bare α-Al₂O₃(0001)", "what_changes": "the gas", "about": "These values are gathered from the members' own records, and the series may have further members that aren't given here. A pair of members is compared in the methods that have both. The methods disagree on it if two put it in opposite orders, each by more than any stated margin, and it's otherwise too close to tell if one is within that margin. Signs are counted likewise. A percentage is null where the mean size is within the margin. Agreement between methods doesn't show that they're right.", "quantities": [{"quantity": "adsorption energy, in eV", "methods_and_checks": ["Plane-wave PAW DFT, with one adsorbate in a periodic slab's cell. A learned potential proposed the poses, r²SCAN+rVV10 relaxed the best, and the other functionals took its lowest structure, which they relaxed again on metals and left as it was elsewhere, so another form may be lower in them. Each value is for the lowest structure found in which the adsorbate stays whole, counted from the clean slab and the free adsorbate, and is negative for binding. A member that reacted in every start, or in effect in its lowest structure, is missing. Reactions weren't searched for and no barrier was calculated, so a member with no remark on a lower product may be only metastable too. Members can also differ in their cell, as each one's coverage shows, and unlike surfaces in their slab's thickness and in how fully they're ended."], "members": [{"member": "Cl2", "note": "0.7 per nm²; Cl bonded to the surface's Al at 2.36 Å; the search also met a lower product of a reaction, at -0.97 eV in r²SCAN+rVV10; its class is unchecked against measurements", "r²SCAN+rVV10": -0.67, "rev-vdW-DF2": -0.64, "RPBE-D3": -0.59, "HSE06-D3": -0.56, "ωB97M-V": -0.37}, {"member": "BCl3", "note": "0.7 per nm²; B bonded to the surface's O at 1.39 Å, with 1 Al–O bond of the slab opened; the search also met a lower product of a reaction, at -2.92 eV in r²SCAN+rVV10; its class is unchecked against measurements", "r²SCAN+rVV10": -2.08, "rev-vdW-DF2": -1.94, "RPBE-D3": -1.8, "HSE06-D3": -2.13, "ωB97M-V": -2.09}], "agreement": {"margin": 0.05, "all methods": {"on_each_member's_sign": {"agree": 2, "disagree": 0}, "on_each_pair's_order": {"agree": 1, "disagree": 0}}, "rev-vdW-DF2 against r²SCAN+rVV10": {"on_each_member's_sign": {"agree": 2, "disagree": 0}, "on_each_pair's_order": {"agree": 1, "disagree": 0}, "mean_difference": 0.085, "mean_absolute_difference_as_percent_of_the_mean_size": 6.2, "mean_absolute_difference_in_changes_between_members_as_percent_of_their_mean_size": 7.8}, "RPBE-D3 against r²SCAN+rVV10": {"on_each_member's_sign": {"agree": 2, "disagree": 0}, "on_each_pair's_order": {"agree": 1, "disagree": 0}, "mean_difference": 0.18, "mean_absolute_difference_as_percent_of_the_mean_size": 13.1, "mean_absolute_difference_in_changes_between_members_as_percent_of_their_mean_size": 14.2}, "HSE06-D3 against r²SCAN+rVV10": {"on_each_member's_sign": {"agree": 2, "disagree": 0}, "on_each_pair's_order": {"agree": 1, "disagree": 0}, "mean_difference": 0.03, "mean_absolute_difference_as_percent_of_the_mean_size": 5.8, "mean_absolute_difference_in_changes_between_members_as_percent_of_their_mean_size": 11.3}, "ωB97M-V against r²SCAN+rVV10": {"on_each_member's_sign": {"agree": 2, "disagree": 0}, "on_each_pair's_order": {"agree": 1, "disagree": 0}, "mean_difference": 0.145, "mean_absolute_difference_as_percent_of_the_mean_size": 11.3, "mean_absolute_difference_in_changes_between_members_as_percent_of_their_mean_size": 22.0}}}]}